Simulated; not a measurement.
{"formula": "Zr2RuPt5", "space_group": "Pbam", "property": "plasma frequency and Fermi velocity", "method": {"name": "r²SCAN", "program": "The DFT code and BoltzTraP2 26.3.1", "known_error": "In our tests on 28 metals, its plasma frequencies missed the measured ones by 13% in the median and were mostly too high, most of all in the magnets Fe and FeSn, at 1.7 and 2.6 times the measured."}, "notes": ["BoltzTraP2 interpolated the bands from 924 irreducible k-points. The sums over the Fermi surface are at 300 K, without spin–orbit coupling. The plasma frequency is Drude's, unscreened. All electrons are taken to have one mean free path λ, which isn't calculated. Correlations that make electrons heavier are left out."], "values": {"plasma_frequency_eV": 3.61, "rms_fermi_velocity_1e5_m_per_s": 3.74, "resistivity_times_mean_free_path_1e-16_ohm_m2": 15.9, "lowest_plasma_frequency_eV": 3.4, "highest_plasma_frequency_eV": 3.85, "resistivity_times_mean_free_path_along_best_axis_1e-16_ohm_m2": 15.2, "resistivity_times_mean_free_path_along_worst_axis_1e-16_ohm_m2": 17.0}, "structure": {"cell": {"a": 5.681, "b": 11.371, "c": 3.969}, "sites": [["Zr", "4g", 0.2387, 0.1212, 0], ["Ru", "2b", 0, 0, 0.5], ["Pt", "2d", 0, 0.5, 0.5], ["Pt", "4g", 0.2476, 0.3764, 0], ["Pt", "4h", 0.0072, 0.7508, 0.5]], "relaxed_in": "r²SCAN", "starting_structure": "a guess, made by putting other elements into another crystal's structure, and relaxing or resizing it with learned potentials"}, "ground_state": {"method": "r²SCAN", "program": "dft", "energy_above_hull_meV_per_atom": 6, "magnetic_order": "none"}, "notes_on_the_results": {"notes": ["The plasma frequency is 3.85 eV along a, 3.56 along b and 3.40 along c, with a root mean square of 3.61. On their own k-mesh, these sums have 0.57 states per eV and atom at the Fermi level.", "The resistivity times λ is 15.2 × 10⁻¹⁶ Ω m² along a, 15.6 along b and 17.0 along c, with a harmonic mean of 15.9."]}, "run_times": {"this_property": ["r²SCAN single point with band energies, 8 runs (16 atoms, 180 k-points): from 12 s (bands at 64 k-points) to 65 s (bands at 320 k-points) on 16 vCPUs, summing to 4.5 min.", "BoltzTraP2, band interpolation and Boltzmann transport, 4 runs (16 atoms, 8 bands): from 6 s (64 irreducible k-points) to 12 s (924 irreducible k-points) on 4 vCPUs (AMD EPYC), summing to 33 s.", "Together these used 75 vCPU-minutes."]}}